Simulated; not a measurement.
{"formula": "Ta5Se8", "space_group": "C2/m", "property": "magnetic ground state among collinear orders", "method": {"name": "r²SCAN", "program": "dft", "known_error": "On metals with no moment on V to Ni or in an f shell in our tests, it told rightly whether a magnet has a net moment or is an antiferromagnet in 4 of 7, gave moments to 7 of 18 that have no magnetic order, and made weak magnets' moments several times too large. Its competing phases and elements may have used one too. Put on one zero, their energies agreed within 0.13 meV per atom in nine of ten, but about one magnetic run in fifty ended in another state."}, "notes": ["The moments are spins alone, and a site's is that within a sphere whose radius is about 0.4 of its atom's shortest bond.", "A label such as Ta1 counts that element's sites, in the structure's order.", "The values with spin–orbit coupling rest on a further run, with no atom moved and the spins started along c. All the others leave it out.", "The magnetic orders were compared without spin–orbit coupling, which is strong on Ta, and can change which is lowest.", "r²SCAN can give a metal moments that are too large, or that the real one lacks, and can choose the wrong order."], "caution": "Some of these results are doubtful; see the notes after them.", "structure": {"cell": {"a": 12.376, "b": 7.289, "c": 8.609, "beta": 134.56}, "sites": [["Ta", "2a", 0, 0, 0], ["Ta", "4h", 0, 0.3072, 0.5], ["Ta", "4i", 0.2866, 0, 0.0652], ["Se", "4i", 0.0112, 0, 0.3175], ["Se", "4i", 0.427, 0, 0.6617], ["Se", "8j", 0.2061, 0.2571, 0.1721]], "relaxed_in": "r²SCAN", "starting_structure": "a guess, made by putting other elements into another crystal's structure, and relaxing or resizing it with learned potentials"}, "values": {"magnetic_order": "antiferromagnetic", "kind_of_order_is_decided_in_this_method": true, "net_moment_μB_per_formula_unit": 0.0, "site_moments_μB": {"Ta1": [0.56, -0.56], "Ta3": [0.07, -0.07]}, "with_spin_orbit": {"sizes_of_spin_moments_μB": {"Ta": {"from": 0.0, "to": 0.55}}}, "without_it_on_the_same_k_points": {"sizes_of_spin_moments_μB": {"Ta": {"from": 0.0, "to": 0.56}}}, "list_of_orders": [{"order": "the ground state's order (spins opposed in none of the Ta1–Ta1 pairs at 7.14 Å and all at 7.18 Å)", "energy_meV_per_magnetic_atom": -6.5}, {"order": "spins opposed in all of the Ta1–Ta1 pairs at 7.14 Å and none at 7.18 Å", "energy_meV_per_magnetic_atom": -4.8}, {"order": "spins opposed in half of the Ta1–Ta1 pairs at 7.14 Å and half at 7.18 Å", "energy_meV_per_magnetic_atom": -1.2}, {"order": "parallel spins", "energy_meV_per_magnetic_atom": 0}]}, "ground_state": {"method": "r²SCAN", "program": "dft", "energy_above_hull_meV_per_atom": 31}, "notes_on_the_results": {"notes": ["By their coarse meshes of k-points, the list's energies can be several meV off.", "Spins are parallel out to 7.14 Å, and opposed in all of the Ta1–Ta1 pairs at 7.18 Å and in none at 7.29 Å.", "This is the lowest state found from six collinear starts. The list's distances and energies, per magnetic atom, are from rougher runs with fewer k-points, on the structure relaxed from parallel spins. With the full k-points, and relaxed only where that promised a gain, this state lies 5.3 meV per magnetic atom below parallel spins. Relaxing this order promised next to no gain, so its structure is the one to which the parallel start relaxed. The list leaves out further states, from +2.0 up. The atoms that count as magnetic here are 1/5 of the Ta."]}}